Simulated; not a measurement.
{"property": "binding of a point defect to a dislocation", "host": "Pt", "host_structure": "fcc", "dislocation": "1/2⟨110⟩ edge dislocation", "burgers_vector": "1/2⟨110⟩, 2.77 Å long", "line": "⟨112⟩", "glide_plane": "{111}", "defect": "P in place of Pt", "series": ["Substitutes for Pt, and its vacancy, at the 1/2⟨110⟩ edge dislocation in Pt, by defect", "P in place of Pt at the dislocations of Pt, by dislocation", "Substitutional P at the 1/2⟨110⟩ edge dislocation in fcc elements, by host"], "definition": "The defect's energy in the perfect crystal less that at its best place found at the core, each over the same cell without it, so that a positive value means attraction. The defect is defined by the atoms added and removed, and may take any shape.", "cell": "A periodic cell of 744 atoms, 9.6 Å long along the line, has two straight dislocations of opposite sign. Each lies 25 Å from the nearest other, and the cell was strained to cancel its mean normal stresses across the line, which leaves shear stresses of up to 0.5 GPa. Like dislocations repeat every 43 Å on a glide plane, which makes a split or spread core narrower than a lone one. One dislocation takes the defect.", "method": "Plane-wave PAW DFT in our DFT code, at 0 K, with no vibrations or spin–orbit coupling. Every run has a cutoff of 330 eV (the middle of its fade, and below the program's default for many elements), with our DFT code's larger frozen core for Pt, and Gaussian smearing of 0.25 eV. PBEsol relaxed the structures, at its own lattice. The values in r²SCAN and RPBE are single points on those, scaled to each one's own volume. Each supercell's energy follows our DFT code's search for lower electronic states, magnetic ones included. The reference is a perfect supercell of 288 atoms with the same length along the line. Forces are under 0.02 eV/Å, with the atoms over 11 Å across the line from the defect held, on a 1×1×2 k-mesh that is shifted by a quarter step. Half-shifted meshes of 2×2×7 and 3×3×7 in the two cells, run from the same moments with no new search, change PBEsol's binding by +0.01 eV, which is added to each method's value. They also decide between places within 0.08 eV.", "search": "At the core the learned potential PET-MAD made 47 relaxations, from unlike sites and from random leaps. DFT relaxed 5 structures: the lowest of those and some sites picked for their strain or bonding. The perfect crystal was searched likewise, with 3 in DFT.", "known_errors": "This kind of calculation narrowly missed its check against measurements. r²SCAN gave 9 of 13 bindings within a factor of 1.5 (median error 18%), while H in Al, N in Fe, O in Ta and Ag in Al were 36 to 70% too weak. Differences between like cases had 13 of 16 signs right, but a median error of 53%, where 50% was allowed. That covers only the hosts Al, Fe, Ni, Cu, Ag, Ta and W. In a test with embedded-atom potentials, this cell bound a vacancy 16% more strongly in Al and 26% more strongly in Cu than a cell over twice as wide. In 5 DFT repeats, a line at least half as long again changed the binding by 0.015 eV (3%) on average. In 11 random cases, a search twice as wide and from another seed changed none by over 0.03 eV (3%). On nine bindings in Al, Cu, Mo and W, eight of them in smaller cells, r²SCAN in VASP differed by 0.012 eV (2%) on average, and by at most 0.035 eV (9%). On 27 in Al, Nb and Ta it differed by 0.029 eV (4%) on average, and most for Fe, whose moments differed too: by 0.12 eV (14%) in Ta, and by 0.23 eV in Nb, where our DFT code found no binding. In 58 tests of r²SCAN, PBEsol and RPBE on small cells, these settings gave forces within 0.5% of those at 600 eV with the default cores.", "binding_energy_eV": {"PBEsol": 1.86, "r²SCAN": 2.19, "RPBE": 1.87}, "agreement": "All find attraction. They span 0.33 eV, or 17% of their mean size.", "by_place": {"about": "PBEsol's binding at each unlike place that it relaxed, on the relaxations' mesh, plus the finer meshes' change of the best place's binding. So the other rows can be 0.1 eV off.", "columns": ["x from the core's middle (Å)", "y", "the clean site's volume (% over the crystal's)", "nearest atoms", "binding (eV)"], "rows": [[-0.5, 1.6, 8.3, "5 Pt at 2.24–2.33 Å", 1.86], [-2.0, 1.6, 8.2, "5 Pt at 2.24–2.34 Å", 1.74], [-3.7, 0.5, -1.6, "5 Pt at 2.22–2.38 Å", 1.16], [3.5, -0.3, -1.5, "6 Pt at 2.28–2.57 Å", 0.84], [7.9, -11.8, -0.1, "8 Pt at 2.37–2.96 Å", 0.01, "between the dislocations"]]}, "structures_in_PBEsol": {"about": "Of the main states. Atoms are given in Å from the guest, with z along the line, and at the core y normal to {111}. The crystal's nearest neighbours are 2.77 Å apart. A Löwdin charge depends on its basis, and suits only a comparison of the two places.", "clean_core": {"atoms_unlike_the_crystal's_by_common_neighbour_analysis_in_4.80_ang_of_line": {"hcp": 6, "other": 8}}, "at_the_core": {"ang_from_the_core's_middle": 1.6, "side": "away from the extra half-plane (stretched)", "clean_site's_Voronoi_volume_percent_over_the_crystal's": 8.3, "nearest_atoms": "5 Pt at 2.24–2.33 Å", "ang_off_its_site": 0.76, "host_atoms_that_moved_over_0.3_bonds": 1, "Lowdin_charge_e": 0.09, "moment_added_to_the_cell_muB": 0.0, "atoms": ["P 0.00 0.00 0.00", "Pt 0.03 -1.33 -1.80", "Pt -1.72 -0.27 1.53", "Pt 1.65 -0.29 1.61", "Pt 1.52 1.74 -0.25", "Pt -1.49 1.77 -0.28", "Pt -1.24 -2.61 0.39", "Pt 1.31 -2.61 0.37", "Pt -0.01 1.83 2.33", "Pt 0.02 1.68 -2.67", "Pt -3.33 -0.20 -1.00", "Pt 3.35 -0.24 -0.98", "Pt 0.04 -2.55 2.79", "Pt -1.89 -0.25 -3.38", "Pt 1.93 -0.27 -3.38", "Pt 0.02 3.97 0.55", "Pt -2.44 -2.53 -1.97", "Pt 2.50 -2.56 -1.99"]}, "in_the_perfect_crystal": {"nearest_atoms": "8 Pt at 2.39–2.89 Å", "ang_off_its_site": 0.54, "host_atoms_that_moved_over_0.3_bonds": 0, "Lowdin_charge_e": -0.1, "moment_added_to_the_cell_muB": 0.0, "atoms": ["P 0.00 0.00 0.00", "Pt -1.38 1.90 0.44", "Pt 1.41 1.89 0.43", "Pt -1.36 -0.39 2.00", "Pt 1.39 -0.39 1.99", "Pt 0.02 1.80 -1.95", "Pt -2.70 -0.40 -0.40", "Pt 2.74 -0.40 -0.40", "Pt 0.02 -2.64 1.17", "Pt -1.36 -0.41 -2.78", "Pt 1.39 -0.41 -2.78", "Pt -1.35 -2.64 -1.19", "Pt 1.39 -2.64 -1.19", "Pt 0.02 1.90 2.86", "Pt -2.75 1.86 -1.98", "Pt 2.79 1.86 -1.98", "Pt -2.75 -2.65 1.20", "Pt 2.78 -2.65 1.20"]}}, "run_times": ["PBEsol relaxation of the host alone in the dipole's cell, with a search for lower electronic states, in our DFT code (744 atoms): 290 s on one H100.", "a search of a defect's sites and shapes, with the learned potential PET-MAD, 2 runs (288 to 744 atoms): 187 to 619 s each on 16 vCPUs (AMD EPYC 9755).", "PBEsol relaxation of the defect in the dipole's cell, with a search for lower electronic states, in our DFT code, 5 runs (744 atoms): 228 to 278 s each on one H100.", "PBEsol relaxation of the host after the guest has left, in the dipole's cell, with a search for lower electronic states, in our DFT code (744 atoms): 276 s on one H100.", "PBEsol single point of the host alone in the dipole's cell, on a finer mesh, in our DFT code (744 atoms): 273 s on one H100.", "PBEsol single point of the defect in the dipole's cell, on a finer mesh, in our DFT code (744 atoms): 166 s on one H100.", "r²SCAN single point of the defect in the dipole's cell, with a search for lower electronic states, in our DFT code (744 atoms): 403 s on one H100.", "r²SCAN single point of the host alone in the dipole's cell, with a search for lower electronic states, in our DFT code (744 atoms): 395 s on one H100.", "RPBE single point of the defect in the dipole's cell, with a search for lower electronic states, in our DFT code (744 atoms): 209 s on one H100.", "RPBE single point of the host alone in the dipole's cell, with a search for lower electronic states, in our DFT code (744 atoms): 213 s on one H100.", "PBEsol relaxation of the host alone in the perfect supercell, with a search for lower electronic states, in our DFT code (288 atoms): 32 s on one H100.", "PBEsol relaxation of the defect in the perfect supercell, with a search for lower electronic states, in our DFT code, 3 runs (288 atoms): 37 to 38 s each on one H100.", "PBEsol single point of the host alone in the perfect supercell, on a finer mesh, in our DFT code (288 atoms): 36 s on one H100.", "PBEsol single point of the defect in the perfect supercell, on a finer mesh, in our DFT code (288 atoms): 32 s on one H100.", "r²SCAN single point of the defect in the perfect supercell, with a search for lower electronic states, in our DFT code (288 atoms): 53 s on one H100.", "r²SCAN single point of the host alone in the perfect supercell, with a search for lower electronic states, in our DFT code (288 atoms): 52 s on one H100.", "RPBE single point of the defect in the perfect supercell, with a search for lower electronic states, in our DFT code (288 atoms): 29 s on one H100.", "RPBE single point of the host alone in the perfect supercell, with a search for lower electronic states, in our DFT code (288 atoms): 32 s on one H100."]}